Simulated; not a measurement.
{"subject": "Diffusion of Ag along the coincidence interface of Cu(111) with bcc Ta(110)", "series": ["Solutes and the host's own atoms diffusing along the coincidence interface of Cu(111) with bcc Ta(110), in which the moving element changes", "Diffusion of Ag along interfaces of Cu (fcc), in which the liner or cap changes"], "method": "Plane-wave PAW r²SCAN, at a cutoff of 450 eV, with no spin–orbit coupling, zero-point energy, tunnelling or entropy. The periodic cell has 138 sites and one defect, 8.8 Å from its images. Its size is fixed, as are the atoms at its second interface, 14.7 Å away through the Cu and 9.3 Å on the other side. The perfect crystal's cell has 108 sites, and meshes that are about as dense. A learned potential proposed the defect's forms and the hops between them, some of several atoms at once, from 4.5 Å into the Cu, where heights are negative, to 1.0 Å beyond the interface. The guest wasn't tried on the sites of the Ta or inside that, where it may lie lower. An optimiser of ours then relaxed on r²SCAN's forces the forms that might be lowest, and the forms and saddles of the lowest routes, aiming at 0.03 eV/Å, on 5 k-points and with a Gaussian smearing of 0.25 eV. Those runs had no spin. It passed by those of the host's hops that the potential, corrected by the case's DFT results, put about 0.3 eV or more under their route's top. For some lesser hop it found only a path that stays under the route's top, and no saddle. Hops in which atoms pass from site to site in a ring round the cell were left out. Each relaxed hop was traced from end to end, in steps that move no atom by more than about 1 Å, so a short one may have no points but its ends and its top. No frequencies were calculated. Each energy is a single point on 31 k-points, with a search for lower electronic states, extrapolated from a smearing of 0.15 eV. There the program solves a few k-points and interpolates to the rest, and the search's trials take a coarser mesh. The other methods are such single points on r²SCAN's deciding structures, on 31 k-points, scaled to their own volume of Cu: PBEsol (360 eV, lengths × 0.9964) and RPBE (360 eV, lengths × 1.0269). Lengths, charges and moments are r²SCAN's. A route is a chain of hops that carries Ag on without end, at least partly along the named direction, and its migration barrier is its highest point over that defect's lowest form. A guest and its vacancy or extra atom travel together, within about half the cell's width, so routes on which they part are left out. Each activation energy counts from the lowest state in its own cell, so where the interface binds the mover it can have a higher one than the crystal and still carry more. An activation energy adds the cost of forming that defect from the lowest state of Ag in the same cell, with the host's atoms taken from or given to the perfect crystal.", "known_errors": "In random cases without a gap, a second search, twice as hard and on another potential, changed the easiest direction's value by 0.03 eV on average (2% of the mean value), and by over 0.1 eV in 4 of 32, and the other direction's by 0.02 eV on average (1% of the mean value), and by over 0.1 eV in 3 of 32. In tests, mostly of metals' grain boundaries, a new search in a cell of about twice the area changed the easiest direction's value by 0.15 eV on average (8% of the mean value), and by over 0.1 eV in 7 of 12, and the other direction's by 0.13 eV on average (6% of the mean value), and by over 0.1 eV in 3 of 11. One ordered boundary or interface at 0 K isn't a real one, which is more disordered and has many routes.", "lab_check": "This sort missed its lab check, of activation energies along wires' interfaces. Differences between liners or caps were off by 0.39 eV, or 128% of their measured size. Real liners and caps are often amorphous, and ours are crystals.", "clean_interface": {"method": "r²SCAN", "surface_cells_of_wire_and_partner": [14, 10], "angle_between_their_shortest_lattice_vectors_deg": 10.2, "wire_strain_percent": 0, "partner_principal_strains_percent": [3.1, -2.7], "wire_thickness_A": 14.7, "partner_thickness_A": 9.2, "wire_atoms_in_a_full_layer": 14, "wire_atoms_added_at_the_interface": 0, "wires_outer_layers": [{"atoms": 14, "spacing_from_the_partners_first_layer_A": 2.31}], "pairs_across_the_interface": {"Cu-Ta": {"shortest_A": 2.53, "within_3.62_A": {"pairs_per_nm2": 58.1, "mean_A": 2.99}}}, "work_of_separation_J_m2": 3.49, "work_of_parting_one_layer_within_the_wire_J_m2": 3.08, "found_by": "learned potentials' searches over translations and the number of the wire's atoms, with the lowest forms relaxed in r²SCAN. The orientation and termination were chosen, and the interface was kept sharp."}, "doubts": ["Some of these results are doubtful; see the notes after them."], "in_the_perfect_crystal": [{"defect": "Ag on a site", "searched": {"PET-MAD": {"starts": 5, "forms": 1}, "r²SCAN": {"forms": 1}}, "forms": [{"form": "A", "Ag": {"neighbours_A": {"Cu": [2.59, 2.59, 2.59, 2.59, 2.59, 2.59, 2.59, 2.59, 2.59, 2.59, 2.59, 2.59]}, "next_atom_beyond_those_A": 3.57, "Voronoi_volume_A3": 12.3, "from_the_nearest_Cu_site_A": 0.0, "Bader_charge_e": -0.17}, "over_the_lowest_form_eV": {"r²SCAN": 0.0}}], "lowest_form_over_the_lowest_state_of_Ag_here_eV": {"r²SCAN": 0.0, "PBEsol": 0.0, "RPBE": 0.0}}, {"defect": "Ag in place of Cu, with one Cu vacancy", "searched": {"PET-MAD": {"starts": 20, "forms": 6, "paths": 13}, "r²SCAN": {"forms": 2, "paths": 2, "further_tops_looked_at": 1}}, "forms": [{"form": "A", "Ag": {"neighbours_A": {"Cu": [2.55, 2.55, 2.55, 2.55, 2.59, 2.59, 2.63, 2.64, 2.64, 2.64, 2.69]}, "next_atom_beyond_those_A": 3.43, "Voronoi_volume_A3": 13.5, "from_the_nearest_Cu_site_A": 0.14, "Bader_charge_e": -0.15}, "emptiest_Cu_site_before_it_was_emptied": {"neighbours_A": {"Cu": [2.53, 2.53, 2.53, 2.53, 2.53, 2.53, 2.53, 2.53, 2.53, 2.53, 2.53, 2.53]}, "next_atom_beyond_those_A": 3.58, "Voronoi_volume_A3": 11.4}, "nearest_atom_to_that_site_now_A": 2.38, "Ag_to_that_A": 2.38, "over_the_lowest_form_eV": {"r²SCAN": 0.0}}, {"form": "B", "Ag": {"neighbours_A": {"Cu": [2.58, 2.59, 2.59, 2.59, 2.59, 2.59, 2.6, 2.6, 2.6, 2.6, 2.6, 2.6]}, "next_atom_beyond_those_A": 3.56, "Voronoi_volume_A3": 12.3, "from_the_nearest_Cu_site_A": 0.02, "Bader_charge_e": -0.17}, "emptiest_Cu_site_before_it_was_emptied": {"neighbours_A": {"Cu": [2.53, 2.53, 2.53, 2.53, 2.53, 2.53, 2.53, 2.53, 2.53, 2.53, 2.53, 2.53]}, "next_atom_beyond_those_A": 3.58, "Voronoi_volume_A3": 11.4}, "nearest_atom_to_that_site_now_A": 2.45, "Ag_to_that_A": 4.36, "over_the_lowest_form_eV": {"r²SCAN": 0.15}}], "lowest_form_over_the_lowest_state_of_Ag_here_eV": {"r²SCAN": 1.0, "PBEsol": 1.11, "RPBE": 0.87}, "main_hops": [{"hop": 1, "between_forms": ["A", "A"], "atoms_that_move_A": [["Ag", 2.24]], "Ag_at_the_top": {"neighbours_A": {"Cu": [2.44, 2.44, 2.44, 2.44, 2.77, 2.77, 2.77, 2.77]}, "next_atom_beyond_those_A": 3.3, "Voronoi_volume_A3": 15.3, "Bader_charge_e": -0.05}, "top_over_its_two_ends_eV": {"r²SCAN": [0.63, 0.63]}, "top_over_the_lowest_form_eV": {"r²SCAN": 0.63}}, {"hop": 2, "between_forms": ["A", "B"], "atoms_that_move_A": [["Cu", 2.43]], "Cu_at_the_top": {"neighbours_A": {"Cu": [2.34, 2.34, 2.34, 2.34]}, "next_atom_beyond_those_A": 2.72, "Voronoi_volume_A3": 14.4, "Bader_charge_e": 0.08}, "top_over_its_two_ends_eV": {"r²SCAN": [0.8, 0.65]}, "top_over_the_lowest_form_eV": {"r²SCAN": 0.8}}], "lowest_route_in_any_direction": {"hops_in_a_repeat": 7, "repeat_A": 2.53, "highest_hop": 2, "migration_barrier_eV": {"r²SCAN": 0.8, "PBEsol": 0.81, "RPBE": 0.69}}}, {"defect": "Ag as an interstitial, or on a site beside an interstitial Cu atom", "not_calculated": "The learned potential put this defect's forms, and any routes that it found, over 1 eV above another's."}], "at_the_interface": [{"defect": "Ag on a site", "searched": {"PET-MAD": {"starts": 44, "forms": 28}, "r²SCAN": {"forms": 10}}, "forms": [{"form": "A", "Ag": {"height_A": -3.07, "neighbours_A": {"Cu": [2.56, 2.56, 2.58, 2.6, 2.6, 2.6, 2.61, 2.67, 2.67, 2.68, 2.68, 2.71]}, "next_atom_beyond_those_A": 3.37, "Voronoi_volume_A3": 12.8, "from_the_nearest_Cu_site_A": 0.07, "Bader_charge_e": -0.18}, "over_the_lowest_form_eV": {"r²SCAN": 0.0}}, {"form": "B", "Ag": {"height_A": -1.06, "neighbours_A": {"Cu": [2.56, 2.56, 2.58, 2.6, 2.64, 2.66, 2.69, 2.76, 2.81], "Ta": [2.71, 3.05, 3.16]}, "next_atom_beyond_those_A": 3.21, "Voronoi_volume_A3": 14.1, "from_the_nearest_Cu_site_A": 0.07, "Bader_charge_e": -0.41}, "over_the_lowest_form_eV": {"r²SCAN": 0.03}}, {"form": "C", "Ag": {"height_A": -1.1, "neighbours_A": {"Cu": [2.53, 2.58, 2.59, 2.61, 2.62, 2.64, 2.67, 2.75, 2.75], "Ta": [2.7]}, "next_atom_beyond_those_A": 3.05, "Voronoi_volume_A3": 14.1, "from_the_nearest_Cu_site_A": 0.09, "Bader_charge_e": -0.4}, "over_the_lowest_form_eV": {"r²SCAN": 0.07}}], "lowest_form_over_the_lowest_state_of_Ag_here_eV": {"r²SCAN": 0.0, "PBEsol": 0.0, "RPBE": 0.0}}, {"defect": "Ag in place of Cu, with one Cu vacancy", "searched": {"PET-MAD": {"starts": 292, "forms": 250, "paths": 469}, "r²SCAN": {"forms": 24, "paths": 8, "further_tops_looked_at": 4}}, "forms": [{"form": "A", "Ag": {"height_A": -3.03, "neighbours_A": {"Cu": [2.53, 2.56, 2.57, 2.58, 2.59, 2.61, 2.65, 2.65, 2.7, 2.71, 2.72]}, "next_atom_beyond_those_A": 3.15, "Voronoi_volume_A3": 13.7, "from_the_nearest_Cu_site_A": 0.27, "Bader_charge_e": -0.14}, "emptiest_Cu_site_before_it_was_emptied": {"height_A": -1.41, "neighbours_A": {"Cu": [2.41, 2.42, 2.43, 2.45, 2.46, 2.49, 2.5, 2.53, 2.62], "Ta": [2.53]}, "next_atom_beyond_those_A": 3.44, "Voronoi_volume_A3": 11.8}, "nearest_atom_to_that_site_now_A": 2.21, "Ag_to_that_A": 2.21, "over_the_lowest_form_eV": {"r²SCAN": 0.0}}, {"form": "B", "Ag": {"height_A": -1.12, "neighbours_A": {"Cu": [2.51, 2.52, 2.58, 2.7, 2.73, 2.74, 2.78, 2.92], "Ta": [2.73, 2.99, 2.99]}, "next_atom_beyond_those_A": 3.35, "Voronoi_volume_A3": 15.6, "from_the_nearest_Cu_site_A": 0.16, "Bader_charge_e": -0.41}, "emptiest_Cu_site_before_it_was_emptied": {"height_A": -1.41, "neighbours_A": {"Cu": [2.42, 2.44, 2.44, 2.45, 2.47, 2.48, 2.49, 2.5, 2.63], "Ta": [2.54]}, "next_atom_beyond_those_A": 3.35, "Voronoi_volume_A3": 11.9}, "nearest_atom_to_that_site_now_A": 2.14, "Ag_to_that_A": 2.3, "over_the_lowest_form_eV": {"r²SCAN": 0.02}}, {"form": "C", "Ag": {"height_A": -3.11, "neighbours_A": {"Cu": [2.51, 2.54, 2.56, 2.57, 2.6, 2.63, 2.64, 2.64, 2.65, 2.67, 2.69]}, "next_atom_beyond_those_A": 3.27, "Voronoi_volume_A3": 13.5, "from_the_nearest_Cu_site_A": 0.3, "Bader_charge_e": -0.15}, "emptiest_Cu_site_before_it_was_emptied": {"height_A": -1.41, "neighbours_A": {"Cu": [2.41, 2.42, 2.43, 2.45, 2.46, 2.49, 2.5, 2.53, 2.62], "Ta": [2.53]}, "next_atom_beyond_those_A": 3.44, "Voronoi_volume_A3": 11.8}, "nearest_atom_to_that_site_now_A": 2.11, "Ag_to_that_A": 2.11, "over_the_lowest_form_eV": {"r²SCAN": 0.04}}, {"form": "D", "Ag": {"height_A": -1.1, "neighbours_A": {"Cu": [2.48, 2.55, 2.57, 2.58, 2.63, 2.65, 2.68, 2.69], "Ta": [2.67]}, "next_atom_beyond_those_A": 3.06, "Voronoi_volume_A3": 14.5, "from_the_nearest_Cu_site_A": 0.09, "Bader_charge_e": -0.4}, "emptiest_Cu_site_before_it_was_emptied": {"height_A": -1.2, "neighbours_A": {"Cu": [2.4, 2.41, 2.42, 2.48, 2.5, 2.59, 2.6, 2.63, 2.69], "Ta": [2.67, 2.81]}, "next_atom_beyond_those_A": 3.53, "Voronoi_volume_A3": 12.5}, "nearest_atom_to_that_site_now_A": 2.2, "Ag_to_that_A": 2.55, "over_the_lowest_form_eV": {"r²SCAN": 0.66}}, {"form": "E", "Ag": {"height_A": -1.28, "neighbours_A": {"Cu": [2.47, 2.48, 2.52, 2.61, 2.62, 2.63, 2.65, 2.78], "Ta": [2.69, 2.94]}, "next_atom_beyond_those_A": 3.43, "Voronoi_volume_A3": 14.5, "from_the_nearest_Cu_site_A": 0.32, "Bader_charge_e": -0.37}, "emptiest_Cu_site_before_it_was_emptied": {"height_A": -1.1, "neighbours_A": {"Cu": [2.42, 2.48, 2.5, 2.51, 2.55, 2.63, 2.64, 2.66, 2.67], "Ta": [2.61, 2.97, 3.16]}, "next_atom_beyond_those_A": 3.52, "Voronoi_volume_A3": 13.0}, "nearest_atom_to_that_site_now_A": 1.77, "Ag_to_that_A": 2.86, "host_atoms_well_off_their_sites": 1, "over_the_lowest_form_eV": {"r²SCAN": 0.81}}], "lowest_form_over_the_lowest_state_of_Ag_here_eV": {"r²SCAN": 0.42, "PBEsol": 0.51, "RPBE": 0.5}, "main_hops": [{"hop": 1, "between_forms": ["D", "E"], "atoms_that_move_A": [["Ag", 2.78]], "Ag_at_the_top": {"height_A": -1.22, "neighbours_A": {"Cu": [2.41, 2.46, 2.52, 2.71, 2.72, 2.77], "Ta": [2.69, 2.97]}, "next_atom_beyond_those_A": 3.18, "Voronoi_volume_A3": 15.9, "Bader_charge_e": -0.34}, "top_over_its_two_ends_eV": {"r²SCAN": [0.45, 0.3]}, "top_over_the_lowest_form_eV": {"r²SCAN": 1.11}}], "lowest_route_along_[-101]": {"highest_hop": 1, "migration_barrier_eV": {"r²SCAN": 1.11, "PBEsol": 1.07, "RPBE": 0.86}}, "lowest_route_along_[1-21]": {"highest_hop": 1, "migration_barrier_eV": {"r²SCAN": 1.11, "PBEsol": 1.07, "RPBE": 0.86}}}, {"defect": "Ag as an interstitial, or on a site beside an interstitial Cu atom", "not_calculated": "The learned potential put this defect's forms, and any routes that it found, over 1 eV above another's."}], "result": {"in the perfect crystal": {"carried_in_r²SCAN_by": "Ag in place of Cu, with one Cu vacancy", "activation_energy_eV": {"r²SCAN": 1.8, "PBEsol": 1.92, "RPBE": 1.56}}, "along [-101]": {"carried_in_r²SCAN_by": "Ag in place of Cu, with one Cu vacancy", "activation_energy_eV": {"r²SCAN": 1.53, "PBEsol": 1.58, "RPBE": 1.36}}, "along [1-21]": {"carried_in_r²SCAN_by": "Ag in place of Cu, with one Cu vacancy", "activation_energy_eV": {"r²SCAN": 1.53, "PBEsol": 1.58, "RPBE": 1.36}}, "segregation_energy_eV_negative_if_bound": {"r²SCAN": -0.17, "PBEsol": -0.17, "RPBE": -0.24}, "easiest_top_over_the_lowest_state_in_the_perfect_crystal_eV": {"r²SCAN": 1.36, "PBEsol": 1.41, "RPBE": 1.12}, "easiest_direction_less_the_perfect_crystal_eV": {"r²SCAN": -0.27, "PBEsol": -0.34, "RPBE": -0.2}, "agreement": "The methods agree on the sign. In r²SCAN, PBEsol and RPBE the activation energy is lower along the interface. They span 0.14 eV, or 41% of the largest.", "with_the_segregation_energy_counted": {"about": "That difference plus the segregation energy is the change in the activation energy of the flux of Ag, while it's dilute and in equilibrium with the perfect crystal. A strongly bound one soon fills its sites, and then gains less.", "easiest_direction_less_the_perfect_crystal_eV": {"r²SCAN": -0.44, "PBEsol": -0.51, "RPBE": -0.44}, "agreement": "The methods agree on the sign. In r²SCAN, PBEsol and RPBE that flux has a lower activation energy along the interface. They span 0.07 eV, or 14% of the largest."}, "log10_rates": {"about": "The common logarithm of (kT/h) exp(−E/kT), per second, with that activation energy as E. The prefactor is assumed, and entropies and correlation are left out, so it may be off by a few powers of ten.", "at_100_C": {"easiest direction": {"r²SCAN": -7.8, "PBEsol": -8.4, "RPBE": -5.5, "spread": 2.9}, "perfect crystal": {"r²SCAN": -11.4, "PBEsol": -13.0, "RPBE": -8.2, "spread": 4.8}}, "at_400_C": {"easiest direction": {"r²SCAN": 1.7, "PBEsol": 1.3, "RPBE": 3.0, "spread": 1.7}, "perfect crystal": {"r²SCAN": -0.3, "PBEsol": -1.2, "RPBE": 1.5, "spread": 2.7}}}}, "structures": {"of": "Ag in place of Cu, with one Cu vacancy, at the interface, relaxed in r²SCAN", "cell_A": [[7.5846, 4.379, 0.0], [-2.5282, 8.7579, 0.0], [0.9129, 1.7468, 23.9855]], "interface_at_z_A": 11.99, "symbols": "Ta Ta Ta Ta Ta Ta Ta Ta Ta Ta Cu Cu Cu Cu Cu Cu Cu Cu Cu Cu Cu Cu Cu Cu Ta Ta Ta Ta Ta Ta Ta Ta Ta Ta Ta Ta Ta Ta Ta Ta Ta Ta Ta Ta Ta Ta Ta Ta Ta Ta Ta Ta Ta Ta Cu Cu Cu Cu Cu Cu Cu Cu Cu Cu Cu Cu Cu Cu Cu Cu Cu Cu Cu Cu Cu Cu Cu Cu Cu Cu Cu Cu Cu Cu Cu Cu Cu Cu Cu Cu Cu Cu Cu Cu Cu Cu Cu Cu Cu Cu Cu Cu Cu Cu Cu Cu Cu Cu Cu Cu Cu Cu Cu Cu Cu Cu Cu Cu Cu Cu Cu Cu Cu Cu Cu Cu Cu Cu Cu Cu Cu Cu Cu Cu Cu Cu Ag", "lowest_form_A": [[3.62, 4.77, 20.0], [0.04, 10.9, 20.0], [2.33, 9.19, 20.1], [1.36, 6.51, 20.11], [0.34, 3.87, 20.05], [6.9, 5.65, 20.02], [3.34, 11.82, 20.03], [-0.98, 8.27, 20.04], [5.62, 10.02, 20.08], [4.63, 7.39, 20.05], [4.9, 8.84, 22.41], [6.29, 11.15, 22.4], [5.03, 13.2, 22.3], [6.22, 6.82, 22.32], [1.11, 6.77, 22.62], [0.08, 9.01, 22.3], [1.11, 2.26, 22.24], [7.39, 9.02, 22.46], [2.48, 8.84, 22.6], [1.38, 11.19, 22.22], [2.27, 4.45, 22.22], [3.82, 10.99, 22.42], [5.09, 4.63, 22.24], [3.55, 6.62, 22.31], [6.24, 7.89, 13.15], [5.24, 5.27, 13.09], [4.96, 12.23, 13.11], [3.98, 9.62, 13.21], [2.97, 6.96, 13.19], [1.88, 4.36, 13.15], [0.94, 1.72, 13.08], [1.66, 11.37, 12.88], [0.75, 8.71, 13.2], [-0.34, 6.12, 13.17], [0.3, 3.91, 15.44], [6.89, 5.66, 15.4], [-0.96, 8.29, 15.43], [5.61, 10.05, 15.47], [4.61, 7.41, 15.46], [3.59, 4.78, 15.39], [0.07, 10.91, 15.34], [3.31, 11.8, 15.37], [2.34, 9.17, 15.47], [1.32, 6.54, 15.48], [1.96, 4.34, 17.72], [0.95, 1.71, 17.71], [0.7, 8.72, 17.76], [-0.32, 6.09, 17.8], [6.25, 7.84, 17.76], [5.24, 5.21, 17.71], [1.7, 11.35, 17.7], [4.99, 12.23, 17.74], [3.97, 9.61, 17.78], [2.96, 6.98, 17.79], [5.33, 6.42, 0.51], [-1.01, 4.24, 0.6], [5.37, 10.84, 0.46], [6.61, 4.23, 0.4], [1.54, 4.21, 0.51], [0.27, 6.46, 0.61], [-0.95, 8.67, 0.38], [0.27, 2.04, 0.42], [2.82, 6.38, 0.56], [1.55, 8.65, 0.51], [2.83, 2.09, 0.34], [4.1, 8.6, 0.52], [2.82, 10.81, 0.42], [4.08, 4.24, 0.41], [6.64, 5.69, 2.51], [0.3, 3.5, 2.57], [-0.99, 5.7, 2.61], [5.38, 12.28, 2.49], [2.85, 3.51, 2.52], [1.55, 5.69, 2.6], [0.29, 7.91, 2.58], [1.59, 1.34, 2.48], [4.1, 5.68, 2.57], [2.81, 7.88, 2.58], [1.57, 10.1, 2.52], [5.34, 7.87, 2.6], [4.09, 10.08, 2.53], [5.38, 3.51, 2.49], [1.56, 7.15, 4.66], [2.84, 9.33, 4.63], [4.12, 2.78, 4.59], [2.84, 4.96, 4.63], [5.35, 9.32, 4.65], [4.12, 11.53, 4.57], [5.38, 4.96, 4.58], [4.08, 7.14, 4.65], [-0.96, 7.16, 4.64], [0.34, 0.59, 4.56], [6.63, 7.15, 4.61], [0.32, 9.36, 4.62], [1.6, 2.78, 4.6], [0.3, 4.96, 4.65], [2.83, 6.42, 6.73], [4.1, 8.58, 6.75], [2.88, 10.78, 6.64], [4.12, 4.24, 6.64], [6.64, 8.59, 6.71], [5.38, 10.77, 6.7], [6.68, 4.23, 6.59], [5.37, 6.42, 6.66], [0.31, 6.41, 6.73], [-0.93, 8.61, 6.69], [0.34, 2.04, 6.63], [1.59, 8.6, 6.73], [2.86, 2.06, 6.68], [1.58, 4.24, 6.69], [4.14, 5.72, 8.73], [5.43, 7.86, 8.8], [4.17, 10.0, 8.81], [2.92, 12.27, 8.6], [0.37, 3.48, 8.75], [-0.91, 5.64, 8.81], [5.36, 12.2, 8.72], [6.66, 5.67, 8.65], [1.59, 5.68, 8.84], [0.3, 7.83, 8.81], [1.53, 1.31, 8.73], [2.87, 7.81, 8.91], [2.88, 3.6, 8.74], [5.38, 4.77, 10.62], [6.79, 6.96, 10.78], [5.4, 9.33, 10.94], [3.8, 11.32, 10.88], [1.84, 2.8, 10.82], [0.32, 4.76, 10.92], [-1.1, 7.11, 10.84], [5.25, 13.57, 10.78], [3.01, 5.02, 10.91], [1.38, 6.98, 11.01], [0.08, 9.29, 10.86], [4.33, 7.13, 10.96], [2.63, 9.08, 11.09], [1.6, 10.13, 8.96]], "top_of_the_easiest_route_A": [[3.62, 4.77, 20.0], [0.04, 10.9, 20.0], [2.33, 9.19, 20.1], [1.36, 6.51, 20.11], [0.34, 3.87, 20.05], [6.9, 5.65, 20.02], [3.34, 11.82, 20.03], [-0.98, 8.27, 20.04], [5.62, 10.02, 20.08], [4.63, 7.39, 20.05], [4.9, 8.84, 22.41], [6.29, 11.15, 22.4], [5.03, 13.2, 22.3], [6.22, 6.82, 22.32], [1.11, 6.77, 22.62], [0.08, 9.01, 22.3], [1.11, 2.26, 22.24], [7.39, 9.02, 22.46], [2.48, 8.84, 22.6], [1.38, 11.19, 22.22], [2.27, 4.45, 22.22], [3.82, 10.99, 22.42], [5.09, 4.63, 22.24], [3.55, 6.62, 22.31], [6.1, 7.66, 13.14], [5.17, 4.99, 13.11], [4.95, 11.96, 13.16], [3.88, 9.43, 13.23], [2.94, 6.82, 13.17], [1.85, 4.22, 13.11], [0.9, 1.55, 12.98], [1.53, 11.15, 13.1], [0.63, 8.52, 13.19], [-0.41, 5.91, 13.2], [0.25, 3.78, 15.42], [6.86, 5.52, 15.36], [-1.0, 8.16, 15.46], [5.57, 9.91, 15.5], [4.57, 7.27, 15.46], [3.55, 4.65, 15.41], [-0.02, 10.78, 15.38], [3.28, 11.66, 15.42], [2.28, 9.03, 15.48], [1.28, 6.41, 15.47], [1.94, 4.28, 17.73], [0.92, 1.65, 17.7], [0.67, 8.66, 17.77], [-0.34, 6.02, 17.81], [6.23, 7.78, 17.75], [5.22, 5.15, 17.72], [1.67, 11.29, 17.73], [4.97, 12.17, 17.75], [3.95, 9.55, 17.8], [2.94, 6.91, 17.78], [5.37, 6.51, 0.52], [-0.97, 4.33, 0.61], [5.42, 10.94, 0.44], [6.65, 4.34, 0.4], [1.58, 4.32, 0.52], [0.3, 6.55, 0.61], [-0.91, 8.77, 0.36], [0.31, 2.14, 0.42], [2.86, 6.49, 0.57], [1.6, 8.74, 0.5], [2.87, 2.19, 0.33], [4.14, 8.7, 0.52], [2.87, 10.91, 0.42], [4.12, 4.34, 0.41], [6.72, 5.88, 2.52], [0.38, 3.68, 2.58], [-0.91, 5.88, 2.61], [5.46, 12.47, 2.48], [2.93, 3.69, 2.51], [1.62, 5.87, 2.61], [0.37, 8.09, 2.56], [1.68, 1.52, 2.46], [4.18, 5.87, 2.57], [2.89, 8.07, 2.58], [1.66, 10.28, 2.5], [5.42, 8.05, 2.62], [4.18, 10.26, 2.53], [5.46, 3.7, 2.49], [1.67, 7.42, 4.65], [2.96, 9.6, 4.63], [4.25, 3.05, 4.58], [2.95, 5.23, 4.61], [5.47, 9.58, 4.66], [4.24, 11.8, 4.57], [5.5, 5.23, 4.58], [4.2, 7.41, 4.65], [-0.84, 7.42, 4.62], [0.46, 0.86, 4.54], [6.75, 7.41, 4.64], [0.46, 9.63, 4.57], [1.72, 3.04, 4.59], [0.41, 5.22, 4.67], [2.98, 6.77, 6.69], [4.27, 8.93, 6.76], [3.02, 11.13, 6.68], [4.28, 4.58, 6.63], [6.78, 8.93, 6.76], [5.53, 11.09, 6.67], [6.83, 4.58, 6.59], [5.54, 6.76, 6.69], [0.45, 6.75, 6.73], [-0.75, 8.96, 6.61], [0.5, 2.39, 6.65], [1.74, 8.96, 6.7], [3.02, 2.39, 6.66], [1.75, 4.58, 6.67], [4.28, 6.14, 8.7], [5.61, 8.27, 8.94], [4.32, 10.5, 8.85], [3.1, 12.72, 8.63], [0.6, 3.92, 8.73], [-0.75, 6.07, 8.86], [5.65, 12.61, 8.56], [6.87, 6.13, 8.7], [1.8, 6.12, 8.76], [0.51, 8.29, 8.78], [1.77, 1.69, 8.74], [3.04, 8.34, 8.81], [1.76, 10.53, 8.76], [3.1, 3.94, 8.7], [5.49, 6.05, 10.76], [7.28, 7.61, 10.87], [5.58, 9.87, 11.05], [2.1, 3.19, 10.76], [0.68, 5.43, 10.85], [-0.67, 7.57, 10.97], [3.14, 5.47, 10.87], [1.78, 7.65, 10.86], [0.46, 9.79, 10.85], [4.18, 7.9, 10.99], [2.94, 10.01, 10.87], [2.08, 12.28, 10.77], [4.71, 13.16, 10.77]]}, "notes_on_the_results": {"doubts": ["For Ag in place of Cu, with one Cu vacancy, at the interface: at its highest point in either direction the two sides have sheared by 0.6 Å, which one defect couldn't do to a wide interface, so that barrier may depend on the cell's width."]}, "run_times": ["search for forms and paths on the learned potential PET-MAD, 16 runs (107 to 138 atoms): 3 to 5,897 s each on 8 vCPUs (AMD EPYC, Intel Xeon).", "search for forms and paths on the learned potential PET-MAD, 2 runs (137 to 139 atoms): 4,528 to 6,155 s each on 16 vCPUs (AMD EPYC, Intel Xeon).", "r²SCAN relaxations of forms, paths and saddles in the DFT code, 47 runs (107 to 138 atoms): 112 to 7,086 s each on 8 vCPUs (AMD EPYC, AMD EPYC 9755, Intel Xeon, Intel Xeon 6975P-C).", "r²SCAN single point, with a search for lower electronic states, in the DFT code, 9 runs (137 to 138 atoms): 60 to 75 s each on one H100.", "PBEsol stresses of the perfect crystal, for its lattice, in the DFT code (1 atoms): 4 s on 16 vCPUs (AMD EPYC).", "PBEsol single point, with a search for lower electronic states, in the DFT code, 5 runs (137 to 138 atoms): 27 to 31 s each on one H100.", "RPBE stresses of the perfect crystal, for its lattice, in the DFT code (1 atoms): 5 s on 16 vCPUs (AMD EPYC).", "RPBE single point, with a search for lower electronic states, in the DFT code, 5 runs (137 to 138 atoms): 29 to 37 s each on one H100.", "r²SCAN single point, with a search for lower electronic states, in the DFT code, 6 runs (107 to 138 atoms): 30 to 64 s each on one H200.", "PBEsol single point, with a search for lower electronic states, in the DFT code (138 atoms): 25 s on one H200.", "RPBE single point, with a search for lower electronic states, in the DFT code (138 atoms): 27 s on one H200.", "PBEsol single point, with a search for lower electronic states, in the DFT code, 4 runs (107 to 108 atoms): 311 to 349 s each on 8 vCPUs (AMD EPYC).", "RPBE single point, with a search for lower electronic states, in the DFT code, 4 runs (107 to 108 atoms): 305 to 349 s each on 8 vCPUs (AMD EPYC).", "r²SCAN single point, with a search for lower electronic states, in the DFT code (108 atoms): 371 s on 16 vCPUs (AMD EPYC)."]}